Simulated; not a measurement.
{"formula": "Y3CuSe6", "space_group": "P2_1/m", "property": "effective masses", "method": {"name": "r²SCAN without spin–orbit coupling or phonons, as the bare bands' conductivity masses, averaged over each edge's carriers at 300 K", "program": "The DFT code and BoltzTraP2 26.3.1", "known_error": "In our tests against HSE06 with spin–orbit coupling, r²SCAN's mean masses were 8% off for the electrons of 12 semiconductors and 13% off for the holes of nine, which were mostly too light."}, "notes": ["A carrier's mass is the harmonic mean over directions.", "The distance to the next band is the least at one k-point, among the states within 0.1 eV of the edge.", "The remaining notes are on the crystal's structure and ground state.", "r²SCAN puts Cu's and Ag's filled d levels too high, so such a compound's gap is typically 0.6 to 1.1 eV too narrow, and can close."], "structure": {"cell": {"a": 7.098, "b": 16.886, "c": 7.752, "beta": 90.57}, "sites": [["Y", "2e", 0.2336, 0.25, 0.0572], ["Y", "2e", 0.7623, 0.25, 0.5566], ["Y", "4f", 0.2544, 0.0876, 0.4423], ["Y", "4f", 0.2706, 0.5919, 0.0574], ["Cu", "4f", 0.1076, 0.0294, 0.7981], ["Se", "2e", 0.1128, 0.25, 0.399], ["Se", "2e", 0.8768, 0.25, 0.9015], ["Se", "4f", 0.1055, 0.083, 0.0936], ["Se", "4f", 0.1159, 0.5815, 0.4025], ["Se", "4f", 0.4223, 0.1761, 0.7468], ["Se", "4f", 0.4322, 0, 0.7489], ["Se", "4f", 0.4327, 0.6751, 0.7492]], "relaxed_in": "r²SCAN", "starting_structure": "a guess, made by putting other elements into another crystal's structure, and relaxing or resizing it with learned potentials"}, "values": {"electron_mass_mₑ": 0.15, "electron_masses_by_direction_mₑ": {"along b": 0.051, "at 4° from [101]": 3.7, "at 9° from [10−1]": 5.7}, "electron_density_of_states_mass_mₑ": 0.93, "effective_density_of_conduction_states_at_300_K_per_cm3": 2.2e+19, "conduction_bottom_at": "Γ", "distance_to_the_next_conduction_band_eV": 0.03, "hole_mass_mₑ": 0.91, "hole_masses_by_direction_mₑ": {"along b": 0.41, "at 2° from c": 1.6, "at 2° from the normal to the bc plane": 4.5}, "hole_density_of_states_mass_mₑ": 1.8, "effective_density_of_valence_states_at_300_K_per_cm3": 6e+19, "valence_top_at": "Γ", "distance_to_the_next_valence_band_eV": 0.0}, "ground_state": {"method": "r²SCAN", "program": "dft", "energy_above_hull_meV_per_atom": 22, "magnetic_order": "none"}, "run_times": {"this_property": ["r²SCAN single point with band energies, 6 runs (40 atoms, 24 k-points): from 44 s (bands at 24 k-points) to 4.0 min (bands at 251 k-points) on 16 vCPUs, summing to 16 min.", "BoltzTraP2, band interpolation and Boltzmann transport (40 atoms, 10 bands, 650 irreducible k-points): 9 s on 4 vCPUs (AMD EPYC).", "Together these used 4.3 vCPU-hours."]}}